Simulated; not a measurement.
{"material": "Pm-3m CuAu₃(111) on Cmcm BaPdS₂(110)", "family": "metals on semiconductors and insulators", "design": {"substrate": "BaPdS2", "film": "CuAu3", "fit": 1}, "method": "One abrupt interface between two stoichiometric slabs in vacuum, at 0 K, with the film strained to the substrate. Indices are on the axes of each space group's standard setting. Each crystal was relaxed beforehand in r²SCAN+rVV10 in VASP. The learned potential PET-MAD ranked its faces and endings, and with D3 chose the arrangement, and but for magnetic metals and some other magnets set the film's thinning and inner displacements and each slab's far face, which DFT holds as they are. r²SCAN+rVV10 in our DFT code (PAW, 480 eV, dipole correction) relaxed up to 6 Å on each side of the interface, and the same atoms of each slab alone, for up to three pairs of endings. The values are those of the pair with the highest work of separation less the cost of its two cuts, which is the potential's less what the bare slabs gain in DFT. Band edges are those of the unstrained bulk crystals in HSE06, plus any spin–orbit shift from r²SCAN in VASP, lined up by the atoms' potentials in each slab's middle, and followed to the interface along any field there.", "check_against_measurements": {"summary": "The barriers were compared with published measurements on 249 pairs, whatever face was measured and with a pair's two barriers related by its measured gap, and were 0.45 eV off for electrons and 0.53 for holes (root mean square), with the largest misses on wide gaps. Their differences between two substrates under one metal beat predicting none, though for electrons only narrowly without the gaps of over 5 eV, but those between two metals on one substrate didn't: they were 0.44 eV off against 0.38, though 70% of those measured at 0.2 eV or more had the right sign. The works were compared with those of 62 pairs, mostly from liquid drops on ceramics or glass and then raised by 28% (the median by which the solid metals' calculated surface energies exceed their liquids' measured surface tensions), and were 0.76 J/m² too high on average, most of all on nitrides, SiC and diamond, and their differences were worse than predicting none (1.04 against 0.54 J/m²). The dipole is unchecked. Where two metals' barriers were calculated to differ by 0.65 eV or more, the measured difference was typically a third of that, so a ranking of metals is the calculation's, and may not hold in real contacts. The 25 electron barriers that were calculated at 0.6 eV or less, with 1.5 eV or more for holes, were 0.5 eV too low on average. About a fifth of the library was added after this comparison: most of its magnets, ordered alloys and semimetals, every crystal of over 24 atoms, and those with Pr, Nd or a noble gas. Eleven electron barriers with those metals, seven of them Cr's, were then 0.77 eV off, or 0.43 without Cr on BN, which was 2.2 eV too low. Three more were stopped unfinished.", "properties": {"electron barrier": {"bar": "missed, with an error in a change of substrate of 0.63 eV, against a bar of 0.40 and 1.31 for predicting no change", "least_change_taken_as_resolved": "0.65 eV"}, "hole barrier": {"bar": "missed, with an error in a change of substrate of 0.80 eV, against a bar of 0.40 and 1.71 for predicting no change", "least_change_taken_as_resolved": "0.8 eV"}}, "failed": {"a barrier's change between two metals on one substrate": "an error of 0.44 eV, against a bar of 0.40 and 0.38 for predicting no change", "work of separation": "an error in a change of 1.04 J/m², against a bar of 0.45 and 0.54 for predicting no change"}}, "known_limit": "Against measurements of liquid metals on crystals with a gap, this method's works of separation did worse than predicting no change. They are those of ideal, clean faces, and can be many times the measured ones, above all on diamond, SiC and nitrides.", "warnings": ["Nothing tests how far the two crystals would react in time, or whether this interface could be grown. Other faces, endings or oxygen contents can give very different values."], "substrate": {"formula": "BaPdS2", "space_group": "Cmcm", "lattice_lengths_A": [6.777, 10.667, 5.605], "face": "(110)", "cells_in_the_ending": 1, "outer_planes_before_relaxing": "BaS, S at 1.2 Å, Pd₂ at 2.0 Å, S at 2.8 Å", "on_the_relaxed_bare_face": "each element's outermost atom lies at a depth of 0.0 Å for S, 0.2 Å for Ba and 1.9 Å for Pd", "hse06_gap_eV": 1.2, "r2scan_rvv10_gap_without_spin_orbit_coupling_eV": 0.33, "spin_orbit_coupling_included": true, "bare_ionisation_energy_eV": 4.14, "bare_electron_affinity_eV": 2.94}, "film": {"formula": "CuAu3", "space_group": "Pm-3m", "lattice_lengths_A": [3.999, 3.999, 3.999], "face": "(111)", "cells_in_the_ending": 1, "outer_planes_before_relaxing": "CuAu₃, CuAu₃ at 2.3 Å", "on_the_relaxed_bare_face": "each element's outermost atom lies at a depth of 0.0 Å for Au and 0.2 Å for Cu", "note": "The lattice lengths are the unstrained crystal's, and the bare levels the strained film's.", "bare_work_function_eV": 5.2}, "fit": "4 cells of CuAu₃(111) on 3 of BaPdS₂(110), with [10-1] along [001], in 106.2 Å² and 176 atoms; the film is strained by −0.9% and −3.2% in the plane and +2.6% along its normal", "values": {"electron_barrier_eV": 0.35, "hole_barrier_eV": 0.85, "work_of_separation_J_per_m2": 0.72, "shortest_distance_across_A": 2.33, "interface_dipole_eV": 1.92}, "standard_errors": {}, "definitions": {"electron_barrier_eV": "The substrate's conduction edge less the Fermi level.", "hole_barrier_eV": "The Fermi level less the substrate's valence edge.", "work_of_separation_J_per_m2": "The energy to part the interface into two relaxed slabs, with the film still strained.", "shortest_distance_across_A": "The shortest distance between an atom of the substrate and one of the film.", "interface_dipole_eV": "How far joining raises the film's levels against the substrate's, from where a common vacuum level puts them."}, "search": ["the learned potential PET-MAD, with D3's dispersion, relaxed 32 placings, and has a work of separation of 0.74 J/m² for this one", "BaPdS₂ ends, before relaxing and in one cell of its face, in BaS, S at 1.2 Å, Pd₂ at 2.0 Å, S at 2.8 Å", "CuAu₃ ends, before relaxing and in one cell of its face, in CuAu₃, CuAu₃ at 2.3 Å"], "other_endings": [], "bonding": "shortest distance across 2.33 Å (Cu–S, the film's atom first); contacts within 1.17 times their covalent radii and 0.7 Å of both atoms' shortest: Cu–S 0.9 per nm² at 2.33 Å, Au–S 0.9 per nm² at 2.71 Å, Cu–Ba 0.9 per nm² at 3.10 Å, Au–Ba 6.6 per nm² at 3.25–3.67 Å", "structure": {"cell_A": [[5.605, 0.0, 0.0], [0.0, 18.956, 0.0], [0.0, 0.0, 48.0]], "symbols": "Ba S S Pd Pd S S Ba Ba S S Pd Pd S S Ba Ba S S Pd Pd S S Ba Ba S S Pd Pd S S Ba Ba S S Pd Pd S S Ba Ba S S Pd Pd S S Ba Ba S S Pd Pd S S Ba Ba S S Pd Pd S S Ba Ba S S Pd Pd S S Ba Ba S S Pd Pd S S Ba Ba S S Pd Pd S S Ba Ba S S Pd Pd S S Ba Cu Au Au Au Cu Au Au Au Cu Au Au Au Cu Au Au Au Cu Au Au Au Cu Au Au Au Cu Au Au Au Cu Au Au Au Cu Au Au Au Cu Au Au Au Cu Au Au Au Cu Au Au Au Cu Au Au Au Cu Au Au Au Cu Au Au Au Cu Au Au Au Cu Au Au Au Cu Au Au Au Cu Au Au Au Cu Au Au Au", "substrate_atoms": 96, "positions_from_the_learned_potential_A": [[4.21, 1.13, 7.65], [4.2, 4.35, 7.44], [1.4, 6.27, 8.48], [2.8, 4.51, 9.32], [0.01, 4.5, 9.32], [4.21, 2.8, 10.19], [1.4, 4.59, 11.27], [1.4, 1.38, 11.38], [4.2, 4.12, 13.08], [4.2, 0.94, 13.17], [1.4, 2.68, 14.27], [2.8, 0.95, 15.08], [0.0, 0.95, 15.08], [4.2, 5.54, 15.89], [1.4, 0.96, 16.99], [1.4, 4.1, 17.08], [4.2, 0.49, 18.8], [4.2, 3.63, 18.89], [1.4, 5.36, 19.99], [2.8, 3.63, 20.8], [0.0, 3.63, 20.8], [4.2, 1.9, 21.61], [1.4, 3.64, 22.71], [1.4, 0.46, 22.8], [4.21, 3.21, 24.53], [4.21, 6.31, 24.64], [1.4, 1.78, 25.62], [2.82, 0.13, 26.6], [5.6, 0.13, 26.6], [4.21, 4.74, 27.51], [1.4, 0.32, 28.5], [1.42, 3.48, 28.09], [4.21, 7.45, 7.65], [4.2, 10.67, 7.44], [1.4, 12.59, 8.48], [2.8, 10.83, 9.32], [0.01, 10.82, 9.32], [4.21, 9.11, 10.19], [1.4, 10.91, 11.27], [1.4, 7.7, 11.38], [4.2, 10.44, 13.08], [4.2, 7.26, 13.17], [1.4, 9.0, 14.27], [2.8, 7.27, 15.08], [0.0, 7.27, 15.08], [4.2, 11.86, 15.89], [1.4, 7.27, 16.99], [1.4, 10.42, 17.08], [4.2, 6.81, 18.8], [4.2, 9.95, 18.89], [1.4, 11.68, 19.99], [2.8, 9.95, 20.8], [0.0, 9.95, 20.8], [4.2, 8.22, 21.61], [1.4, 9.96, 22.71], [1.4, 6.78, 22.8], [4.21, 9.51, 24.54], [4.2, 12.62, 24.57], [1.41, 8.13, 25.68], [2.82, 6.44, 26.61], [0.0, 6.43, 26.6], [4.2, 11.03, 27.43], [1.41, 6.64, 28.48], [1.4, 9.84, 28.22], [4.21, 13.77, 7.65], [4.2, 16.99, 7.44], [1.4, 18.91, 8.48], [2.8, 17.15, 9.32], [0.01, 17.14, 9.32], [4.21, 15.43, 10.19], [1.4, 17.22, 11.27], [1.4, 14.02, 11.38], [4.2, 16.76, 13.08], [4.2, 13.58, 13.17], [1.4, 15.32, 14.27], [2.8, 13.59, 15.08], [0.0, 13.59, 15.08], [4.2, 18.18, 15.89], [1.4, 13.59, 16.99], [1.4, 16.73, 17.08], [4.2, 13.12, 18.8], [4.2, 16.27, 18.89], [1.4, 18.0, 19.99], [2.8, 16.27, 20.8], [0.0, 16.27, 20.8], [4.2, 14.54, 21.61], [1.4, 16.28, 22.71], [1.4, 13.1, 22.8], [4.2, 15.83, 24.51], [4.2, 18.95, 24.65], [1.4, 14.43, 25.6], [2.81, 12.74, 26.53], [5.6, 12.74, 26.53], [4.2, 17.37, 27.46], [1.4, 12.98, 28.41], [1.4, 16.14, 28.09], [1.38, 13.26, 40.34], [5.59, 10.88, 40.55], [4.18, 13.27, 40.56], [2.77, 10.89, 40.55], [1.37, 10.11, 38.12], [2.78, 12.48, 38.1], [4.18, 10.12, 38.1], [5.57, 12.48, 38.09], [4.18, 11.71, 35.73], [5.58, 14.08, 35.73], [1.38, 11.71, 35.73], [2.78, 14.08, 35.73], [1.38, 13.29, 33.38], [5.56, 10.94, 33.38], [4.18, 13.32, 33.33], [2.8, 10.95, 33.38], [1.38, 10.19, 31.29], [2.78, 12.55, 30.9], [1.38, 14.89, 31.09], [5.58, 12.55, 30.9], [4.18, 18.0, 40.34], [2.79, 15.62, 40.55], [1.38, 18.01, 40.56], [5.57, 15.63, 40.55], [4.18, 14.85, 38.12], [5.59, 17.22, 38.1], [1.38, 14.86, 38.1], [2.77, 17.22, 38.09], [1.38, 16.45, 35.73], [2.78, 18.82, 35.73], [4.18, 16.45, 35.73], [5.58, 18.82, 35.73], [4.18, 18.07, 33.37], [2.78, 15.7, 33.42], [1.38, 18.07, 33.34], [5.59, 15.7, 33.42], [4.18, 14.93, 31.14], [5.55, 17.28, 30.96], [4.18, 0.7, 30.89], [2.82, 17.28, 30.97], [1.38, 3.78, 40.34], [5.59, 1.41, 40.55], [4.18, 3.79, 40.56], [2.77, 1.41, 40.55], [1.37, 0.63, 38.12], [2.78, 3.0, 38.1], [4.18, 0.64, 38.1], [5.57, 3.0, 38.09], [4.18, 2.23, 35.73], [5.58, 4.6, 35.73], [1.38, 2.23, 35.73], [2.78, 4.6, 35.73], [1.38, 3.85, 33.35], [5.59, 1.45, 33.35], [4.18, 3.82, 33.41], [2.78, 1.45, 33.36], [1.38, 0.7, 30.81], [2.78, 3.09, 31.03], [1.38, 5.47, 30.89], [5.57, 3.09, 31.01], [4.18, 8.52, 40.34], [2.79, 6.14, 40.55], [1.38, 8.53, 40.56], [5.57, 6.15, 40.55], [4.18, 5.37, 38.12], [5.59, 7.74, 38.1], [1.38, 5.38, 38.1], [2.77, 7.74, 38.09], [1.38, 6.97, 35.73], [2.78, 9.34, 35.73], [4.18, 6.97, 35.73], [5.58, 9.34, 35.73], [4.18, 8.57, 33.32], [2.78, 6.19, 33.34], [1.38, 8.55, 33.4], [5.59, 6.19, 33.34], [4.18, 5.44, 31.05], [5.54, 7.86, 30.96], [4.18, 10.2, 30.81], [2.8, 7.86, 30.95]], "relaxed_positions_A": [[4.21, 1.13, 7.65], [4.2, 4.35, 7.44], [1.4, 6.27, 8.48], [2.8, 4.51, 9.32], [0.01, 4.5, 9.32], [4.21, 2.8, 10.19], [1.4, 4.59, 11.27], [1.4, 1.38, 11.38], [4.2, 4.12, 13.08], [4.2, 0.94, 13.17], [1.4, 2.68, 14.27], [2.8, 0.95, 15.08], [0.0, 0.95, 15.08], [4.2, 5.54, 15.89], [1.4, 0.96, 16.99], [1.4, 4.1, 17.08], [4.2, 0.49, 18.8], [4.2, 3.63, 18.89], [1.4, 5.36, 19.99], [2.8, 3.63, 20.8], [0.0, 3.63, 20.8], [4.2, 1.9, 21.61], [1.4, 3.64, 22.71], [1.4, 0.46, 22.8], [4.21, 3.2, 24.52], [4.21, 6.32, 24.64], [1.4, 1.76, 25.62], [2.81, 0.11, 26.59], [5.59, 0.11, 26.59], [4.21, 4.72, 27.46], [1.4, 0.29, 28.48], [1.41, 3.46, 28.1], [4.21, 7.45, 7.65], [4.2, 10.67, 7.44], [1.4, 12.59, 8.48], [2.8, 10.83, 9.32], [0.01, 10.82, 9.32], [4.21, 9.11, 10.19], [1.4, 10.91, 11.27], [1.4, 7.7, 11.38], [4.2, 10.44, 13.08], [4.2, 7.26, 13.17], [1.4, 9.0, 14.27], [2.8, 7.27, 15.08], [0.0, 7.27, 15.08], [4.2, 11.86, 15.89], [1.4, 7.27, 16.99], [1.4, 10.42, 17.08], [4.2, 6.81, 18.8], [4.2, 9.95, 18.89], [1.4, 11.68, 19.99], [2.8, 9.95, 20.8], [0.0, 9.95, 20.8], [4.2, 8.22, 21.61], [1.4, 9.96, 22.71], [1.4, 6.78, 22.8], [4.2, 9.51, 24.53], [4.21, 12.63, 24.59], [1.41, 8.1, 25.68], [2.82, 6.41, 26.59], [-0.0, 6.41, 26.59], [4.2, 11.02, 27.42], [1.41, 6.6, 28.46], [1.4, 9.8, 28.23], [4.21, 13.77, 7.65], [4.2, 16.99, 7.44], [1.4, 18.91, 8.48], [2.8, 17.15, 9.32], [0.01, 17.14, 9.32], [4.21, 15.43, 10.19], [1.4, 17.22, 11.27], [1.4, 14.02, 11.38], [4.2, 16.76, 13.08], [4.2, 13.58, 13.17], [1.4, 15.32, 14.27], [2.8, 13.59, 15.08], [0.0, 13.59, 15.08], [4.2, 18.18, 15.89], [1.4, 13.59, 16.99], [1.4, 16.73, 17.08], [4.2, 13.12, 18.8], [4.2, 16.27, 18.89], [1.4, 18.0, 19.99], [2.8, 16.27, 20.8], [0.0, 16.27, 20.8], [4.2, 14.54, 21.61], [1.4, 16.28, 22.71], [1.4, 13.1, 22.8], [4.2, 15.82, 24.52], [4.2, 18.96, 24.65], [1.4, 14.4, 25.62], [2.81, 12.72, 26.53], [5.6, 12.72, 26.54], [4.2, 17.35, 27.44], [1.41, 12.93, 28.41], [1.4, 16.11, 28.12], [1.38, 13.27, 40.34], [5.6, 10.9, 40.55], [4.18, 13.28, 40.55], [2.77, 10.9, 40.55], [1.37, 10.12, 38.12], [2.78, 12.49, 38.09], [4.18, 10.13, 38.09], [5.57, 12.49, 38.09], [4.18, 11.72, 35.73], [5.58, 14.09, 35.73], [1.38, 11.72, 35.73], [2.78, 14.09, 35.73], [1.38, 13.29, 33.39], [5.56, 10.95, 33.38], [4.18, 13.32, 33.34], [2.8, 10.95, 33.38], [1.38, 10.19, 31.3], [2.78, 12.55, 30.92], [1.38, 14.89, 31.13], [5.58, 12.55, 30.93], [4.18, 18.01, 40.34], [2.79, 15.63, 40.55], [1.38, 18.02, 40.55], [5.57, 15.64, 40.55], [4.18, 14.86, 38.12], [5.59, 17.23, 38.09], [1.38, 14.87, 38.09], [2.77, 17.23, 38.09], [1.38, 16.46, 35.73], [2.78, 18.83, 35.73], [4.18, 16.46, 35.73], [5.58, 18.83, 35.73], [4.18, 18.08, 33.38], [2.78, 15.71, 33.43], [1.38, 18.07, 33.35], [5.58, 15.71, 33.43], [4.18, 14.92, 31.16], [5.55, 17.28, 31.01], [4.18, 0.7, 30.93], [2.82, 17.28, 31.01], [1.38, 3.79, 40.34], [5.6, 1.42, 40.55], [4.18, 3.8, 40.55], [2.77, 1.42, 40.55], [1.37, 0.65, 38.12], [2.78, 3.01, 38.09], [4.18, 0.65, 38.09], [5.57, 3.02, 38.09], [4.18, 2.24, 35.73], [5.58, 4.61, 35.73], [1.38, 2.24, 35.73], [2.78, 4.61, 35.73], [1.38, 3.85, 33.35], [5.59, 1.46, 33.36], [4.18, 3.82, 33.43], [2.78, 1.46, 33.37], [1.38, 0.68, 30.77], [2.78, 3.09, 31.04], [1.38, 5.46, 30.92], [5.58, 3.09, 31.03], [4.18, 8.53, 40.34], [2.79, 6.16, 40.55], [1.38, 8.54, 40.55], [5.57, 6.16, 40.55], [4.18, 5.39, 38.12], [5.59, 7.75, 38.09], [1.38, 5.39, 38.09], [2.77, 7.76, 38.09], [1.38, 6.98, 35.73], [2.78, 9.35, 35.73], [4.18, 6.98, 35.73], [5.58, 9.35, 35.73], [4.18, 8.57, 33.35], [2.78, 6.2, 33.35], [1.38, 8.55, 33.42], [5.59, 6.19, 33.35], [4.18, 5.44, 31.09], [5.55, 7.86, 30.99], [4.18, 10.2, 30.82], [2.8, 7.87, 30.99]], "largest_force_eV_per_A": 0.029}, "run_times": ["structure search with the learned potential PET-MAD and D3 (176 atoms): 205 s on 16 vCPUs (AMD EPYC).", "r²SCAN+rVV10 potentials and edges of a bulk crystal in our DFT code (8 atoms): 9 s on 16 vCPUs (Intel Xeon).", "HSE06 band edges of a bulk crystal in our DFT code (8 atoms): 12 s on 16 vCPUs (AMD EPYC).", "r²SCAN+rVV10 relaxation of a slab in our DFT code, 3 runs (80 to 176 atoms): 140 to 1,099 s each on 16 vCPUs (AMD EPYC, Intel Xeon).", "r²SCAN+rVV10 single point of a slab in our DFT code (176 atoms): 553 s on 60 vCPUs (Intel Xeon).", "r²SCAN+rVV10 single point of a slab in our DFT code, 2 runs (80 to 96 atoms): 102 to 158 s each on 16 vCPUs (AMD EPYC, Intel Xeon)."]}